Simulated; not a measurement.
{"formula": "Pa2NiC2", "space_group": "I4/mmm", "property": "Bader charges", "method": {"name": "r²SCAN, with Bader's analysis of the density", "program": "our DFT code", "known_error": "In our tests on over 100 crystals, our DFT code's and VASP's mean charges of an element differed by 0.01 e in the median, and by about 0.3 e at most, in perchlorates, where our DFT code's match a calculation with all the electrons."}, "notes": ["A Bader charge is not an oxidation state: in a salt it's usually smaller, and in an alloy it also counts how the atoms share the space.", "Our own script averages the atoms' charges, and gives any maximum of the density on a bond between two like atoms of a non-metal or metalloid to those atoms.", "Electrons between the atoms, as in an electride, count as an atom's unless the density has a maximum there.", "The values leave out spin–orbit coupling.", "The remaining notes are on the crystal's structure and ground state.", "Few compounds of Pa have been made, so a missing competing phase is likelier than usual.", "DFT can miss strong correlation in the 5f bands of protactinium, so the real states at the Fermi level may be quite different."], "structure": {"cell": {"a": 3.588, "c": 11.923}, "sites": [["Pa", "4e", 0, 0, 0.3554], ["Ni", "2a", 0, 0, 0], ["C", "4e", 0, 0, 0.1621]], "relaxed_in": "r²SCAN", "starting_structure": "a guess, made by putting other elements into another crystal's structure, and relaxing or resizing it with learned potentials"}, "values": {"mean_charges_e": {"Pa": 1.93, "Ni": -0.4, "C": -1.73}, "mean_basin_volumes_Å3": {"Pa": 18.6, "Ni": 15.2, "C": 12.2}}, "ground_state": {"method": "r²SCAN", "program": "our DFT code", "energy_above_hull_meV_per_atom": 0, "magnetic_order": "none"}, "run_times": {"this_property": ["Our DFT code, r²SCAN single point with Bader charges (5 atoms, 1,125 k-points): 31 s on 4 vCPUs (Intel Xeon)."]}}